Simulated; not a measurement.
{"formula": "K2Pd3PaS6", "space_group": "Fmmm", "property": "plasma frequency and Fermi velocity", "method": {"name": "r²SCAN", "program": "The DFT code and BoltzTraP2 26.3.1", "known_error": "In our tests on 28 metals, its plasma frequencies missed the measured ones by 13% in the median and were mostly too high, most of all in the magnets Fe and FeSn, at 1.7 and 2.6 times the measured."}, "notes": ["BoltzTraP2 interpolated the bands from 200 irreducible k-points. The sums over the Fermi surface are at 300 K, without spin–orbit coupling. The plasma frequency is Drude's, unscreened. All electrons are taken to have one mean free path λ, which isn't calculated. Correlations that make electrons heavier are left out.", "In reality an actinide's 5f bands are much changed by spin–orbit coupling and by correlation, which are left out, so these figures are only a rough guide wherever those bands reach the Fermi level.", "The remaining notes are on the crystal's structure and ground state.", "Few compounds of Pa have been made, so a missing competing phase is likelier than usual."], "caution": "The crystal's structure or ground state is in some doubt; see the notes after the results.", "structure": {"cell": {"a": 9.759, "b": 14.198, "c": 16.757}, "sites": [["K", "8f", 0.25, 0.25, 0.25], ["K", "8h", 0, 0.2096, 0], ["Pd", "8g", 0.3243, 0, 0], ["Pd", "16n", 0.1608, 0, 0.1569], ["Pa", "8i", 0, 0, 0.3307], ["S", "16m", 0, 0.1147, 0.2015], ["S", "32p", 0.1865, 0.1147, 0.3976]], "relaxed_in": "r²SCAN", "starting_structure": "a guess, made by putting other elements into another crystal's structure, and relaxing or resizing it with learned potentials"}, "values": {"plasma_frequency_eV": 1.28, "rms_fermi_velocity_1e5_m_per_s": 1.71, "resistivity_times_mean_free_path_1e-16_ohm_m2": 56.1, "lowest_plasma_frequency_eV": 0.43, "highest_plasma_frequency_eV": 1.71, "resistivity_times_mean_free_path_along_best_axis_1e-16_ohm_m2": 32.4, "resistivity_times_mean_free_path_along_worst_axis_1e-16_ohm_m2": 440}, "ground_state": {"method": "r²SCAN", "program": "dft", "energy_above_hull_meV_per_atom": 9, "magnetic_order": "none"}, "notes_on_the_results": {"notes": ["The plasma frequency is 1.71 eV along a, 1.36 along c and 0.43 along b, with a root mean square of 1.28. On their own k-mesh, these sums have 0.52 states per eV and atom at the Fermi level.", "The resistivity times λ is 32.4 × 10⁻¹⁶ Ω m² along a, 49.3 along c and 440 along b, with a harmonic mean of 56.1.", "The remaining notes are on the crystal's structure and ground state.", "The ground state's Fermi level lies about 0.2 eV above a gap of about 1.1 eV, with 2 electrons between them for every 24 atoms. r²SCAN puts the filled 5f levels of protactinium too high and the empty ones too low, which can close a gap."]}, "run_times": {"this_property": ["r²SCAN single point with band energies, 5 runs (24 atoms, 72 k-points): from 26 s (bands at 71 k-points) to 2.3 min (bands at 320 k-points) on 16 vCPUs (Intel Xeon), summing to 7.2 min.", "BoltzTraP2, band interpolation and Boltzmann transport, 3 runs (24 atoms, 6 bands): from 3 s (40 irreducible k-points) to 3 s (200 irreducible k-points) on 4 vCPUs (AMD EPYC), summing to 9 s.", "Together these used 1.9 vCPU-hours."]}}